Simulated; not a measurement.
{"formula": "Ag2P2O5F2", "space_group": "C2/c", "property": "infrared spectrum", "method": {"name": "r²SCAN+rVV10, from the harmonic vibrations at Γ and the Born charges, with the response to a field in r²SCAN", "program": "dft", "known_error": "In our tests of r²SCAN on 200 measured infrared and Raman lines of 41 crystals, half of the frequencies were within 1.6% and nine in ten within 7%, soft ones worst, but no intensity was compared with a measurement."}, "notes": ["By symmetry, the optical modes are 16Ag + 17Bg, seen in Raman spectra alone; and 15Au + 15Bu, seen in infrared spectra alone.", "Only a few kinds of bond are examined in naming a mode's motion, so it may also stretch others.", "The lines are at their harmonic, transverse frequencies. Stability away from Γ wasn't calculated. Intensities are areas, averaged over directions and for a mole of the formula as it's written. A relative one has the largest as 100, and is null where symmetry forbids the line. Brackets give the direction of the field that is absorbed. Only the main shares of the kinetic energy are given.", "The remaining notes are on the crystal's structure and ground state.", "r²SCAN+rVV10 puts Cu's and Ag's filled d levels too high, so such a compound's gap is typically 0.8 to 1.5 eV too narrow, and can close."], "values": {"infrared_active_lines": 30, "strongest_line_cm-1": 1212, "its_intensity_km_per_mol": 1692, "total_intensity_km_per_mol": 5188, "highest_polar_longitudinal_frequency_cm-1": 1294, "lines": [{"frequency_cm-1": 38, "symmetry": "Bu (⊥ b)", "relative_intensity": 0, "raman_active": false, "kinetic_energy": "Ag 59%, O 21%, F 17%"}, {"frequency_cm-1": 39, "symmetry": "Bg", "relative_intensity": null, "raman_active": true, "kinetic_energy": "Ag 70%"}, {"frequency_cm-1": 51, "symmetry": "Bg", "relative_intensity": null, "raman_active": true, "kinetic_energy": "Ag 65%, O 22%"}, {"frequency_cm-1": 54, "symmetry": "Ag", "relative_intensity": null, "raman_active": true, "kinetic_energy": "Ag 68%, O 22%"}, {"frequency_cm-1": 59, "symmetry": "Ag", "relative_intensity": null, "raman_active": true, "kinetic_energy": "Ag 87%"}, {"frequency_cm-1": 64, "symmetry": "Ag", "relative_intensity": null, "raman_active": true, "kinetic_energy": "Ag 85%"}, {"frequency_cm-1": 69, "symmetry": "Au (∥ b)", "relative_intensity": 0, "raman_active": false, "kinetic_energy": "Ag 71%, O 19%"}, {"frequency_cm-1": 75, "symmetry": "Bg", "relative_intensity": null, "raman_active": true, "kinetic_energy": "Ag 62%, O 23%"}, {"frequency_cm-1": 77, "symmetry": "Bu (⊥ b)", "relative_intensity": 0, "raman_active": false, "kinetic_energy": "O 36%, Ag 33%, F 26%"}, {"frequency_cm-1": 81, "symmetry": "Au (∥ b)", "relative_intensity": 0, "raman_active": false, "kinetic_energy": "Ag 89%"}, {"frequency_cm-1": 89, "symmetry": "Bg", "relative_intensity": null, "raman_active": true, "kinetic_energy": "O 33%, F 31%, Ag 23%", "motion": "turns P₂O₅F₂ groups"}, {"frequency_cm-1": 95, "symmetry": "Bu (⊥ b)", "relative_intensity": 0, "raman_active": false, "kinetic_energy": "F 36%, Ag 34%, O 18%"}, {"frequency_cm-1": 96, "symmetry": "Ag", "relative_intensity": null, "raman_active": true, "kinetic_energy": "O 47%, F 41%", "motion": "bends P₂O₅F₂ groups"}, {"frequency_cm-1": 99, "symmetry": "Au (∥ b)", "relative_intensity": 4, "raman_active": false, "kinetic_energy": "Ag 47%, O 25%, P 16%"}, {"frequency_cm-1": 103, "symmetry": "Bg", "relative_intensity": null, "raman_active": true, "kinetic_energy": "O 41%, Ag 36%, F 22%", "motion": "turns P₂O₅F₂ groups"}, {"frequency_cm-1": 118, "symmetry": "Au (∥ b)", "relative_intensity": 0, "raman_active": false, "kinetic_energy": "F 52%, O 34%", "motion": "bends P₂O₅F₂ groups"}, {"frequency_cm-1": 120, "symmetry": "Ag", "relative_intensity": null, "raman_active": true, "kinetic_energy": "O 45%, P 27%, F 22%", "motion": "shifts P₂O₅F₂ groups"}, {"frequency_cm-1": 121, "symmetry": "Bg", "relative_intensity": null, "raman_active": true, "kinetic_energy": "O 40%, P 30%, F 24%", "motion": "shifts P₂O₅F₂ groups"}, {"frequency_cm-1": 122, "symmetry": "Au (∥ b)", "relative_intensity": 0, "raman_active": false, "kinetic_energy": "O 73%", "motion": "stretches Ag–O"}, {"frequency_cm-1": 139, "symmetry": "Bu (⊥ b)", "relative_intensity": 5, "raman_active": false, "kinetic_energy": "O 48%, Ag 24%, P 19%", "motion": "stretches Ag–O"}, {"frequency_cm-1": 149, "symmetry": "Bu (⊥ b)", "relative_intensity": 6, "raman_active": false, "kinetic_energy": "Ag 40%, O 35%, P 19%", "motion": "stretches Ag–O"}, {"frequency_cm-1": 154, "symmetry": "Bg", "relative_intensity": null, "raman_active": true, "kinetic_energy": "O 42%, Ag 25%, F 18%", "motion": "stretches Ag–O"}, {"frequency_cm-1": 156, "symmetry": "Ag", "relative_intensity": null, "raman_active": true, "kinetic_energy": "O 47%, Ag 32%", "motion": "stretches Ag–O"}, {"frequency_cm-1": 178, "symmetry": "Ag", "relative_intensity": null, "raman_active": true, "kinetic_energy": "F 43%, O 40%", "motion": "bends P₂O₅F₂ groups"}, {"frequency_cm-1": 178, "symmetry": "Bg", "relative_intensity": null, "raman_active": true, "kinetic_energy": "O 60%, P 16%"}, {"frequency_cm-1": 190, "symmetry": "Au (∥ b)", "relative_intensity": 0, "raman_active": false, "kinetic_energy": "O 48%, F 31%", "motion": "bends P₂O₅F₂ groups"}, {"frequency_cm-1": 200, "symmetry": "Bu (⊥ b)", "relative_intensity": 0, "raman_active": false, "kinetic_energy": "O 78%, F 21%", "motion": "bends P₂O₅F₂ groups"}, {"frequency_cm-1": 285, "symmetry": "Au (∥ b)", "relative_intensity": 0, "raman_active": false, "kinetic_energy": "F 67%, O 22%", "motion": "bends P₂O₅F₂ groups"}, {"frequency_cm-1": 287, "symmetry": "Ag", "relative_intensity": null, "raman_active": true, "kinetic_energy": "O 70%, F 22%", "motion": "bends P₂O₅F₂ groups"}, {"frequency_cm-1": 295, "symmetry": "Bg", "relative_intensity": null, "raman_active": true, "kinetic_energy": "O 51%, F 40%", "motion": "bends P₂O₅F₂ groups"}, {"frequency_cm-1": 299, "symmetry": "Ag", "relative_intensity": null, "raman_active": true, "kinetic_energy": "F 50%, O 37%", "motion": "bends P₂O₅F₂ groups"}, {"frequency_cm-1": 309, "symmetry": "Bu (⊥ b)", "relative_intensity": 0, "raman_active": false, "kinetic_energy": "O 49%, F 39%", "motion": "bends P₂O₅F₂ groups"}, {"frequency_cm-1": 317, "symmetry": "Au (∥ b)", "relative_intensity": 0, "raman_active": false, "kinetic_energy": "O 83%", "motion": "bends P₂O₅F₂ groups"}, {"frequency_cm-1": 382, "symmetry": "Bg", "relative_intensity": null, "raman_active": true, "kinetic_energy": "O 69%, F 27%", "motion": "bends P₂O₅F₂ groups"}, {"frequency_cm-1": 397, "symmetry": "Bu (⊥ b)", "relative_intensity": 0, "raman_active": false, "kinetic_energy": "O 65%, F 30%", "motion": "bends P₂O₅F₂ groups"}, {"frequency_cm-1": 426, "symmetry": "Ag", "relative_intensity": null, "raman_active": true, "kinetic_energy": "O 85%", "motion": "bends P₂O₅F₂ groups"}, {"frequency_cm-1": 431, "symmetry": "Au (∥ b)", "relative_intensity": 7, "raman_active": false, "kinetic_energy": "O 83%", "motion": "bends P₂O₅F₂ groups"}, {"frequency_cm-1": 451, "symmetry": "Ag", "relative_intensity": null, "raman_active": true, "kinetic_energy": "O 47%, P 28%, F 25%", "motion": "bends P₂O₅F₂ groups"}, {"frequency_cm-1": 454, "symmetry": "Au (∥ b)", "relative_intensity": 0, "raman_active": false, "kinetic_energy": "O 48%, F 27%, P 25%", "motion": "bends P₂O₅F₂ groups"}, {"frequency_cm-1": 458, "symmetry": "Bu (⊥ b)", "relative_intensity": 15, "raman_active": false, "kinetic_energy": "O 57%, P 23%, F 20%", "motion": "bends P₂O₅F₂ groups"}, {"frequency_cm-1": 463, "symmetry": "Bg", "relative_intensity": null, "raman_active": true, "kinetic_energy": "O 62%, P 21%, F 17%", "motion": "bends P₂O₅F₂ groups"}, {"frequency_cm-1": 482, "symmetry": "Bu (⊥ b)", "relative_intensity": 17, "raman_active": false, "kinetic_energy": "O 53%, P 36%", "motion": "bends P₂O₅F₂ groups"}, {"frequency_cm-1": 504, "symmetry": "Bg", "relative_intensity": null, "raman_active": true, "kinetic_energy": "O 50%, P 39%", "motion": "bends P₂O₅F₂ groups"}, {"frequency_cm-1": 515, "symmetry": "Bu (⊥ b)", "relative_intensity": 8, "raman_active": false, "kinetic_energy": "O 76%, P 19%", "motion": "bends P₂O₅F₂ groups"}, {"frequency_cm-1": 524, "symmetry": "Bg", "relative_intensity": null, "raman_active": true, "kinetic_energy": "O 74%, P 18%", "motion": "bends P₂O₅F₂ groups"}, {"frequency_cm-1": 539, "symmetry": "Au (∥ b)", "relative_intensity": 2, "raman_active": false, "kinetic_energy": "O 61%, P 21%, F 18%", "motion": "bends P₂O₅F₂ groups"}, {"frequency_cm-1": 545, "symmetry": "Ag", "relative_intensity": null, "raman_active": true, "kinetic_energy": "O 64%, P 18%, F 18%", "motion": "bends P₂O₅F₂ groups"}, {"frequency_cm-1": 713, "symmetry": "Au (∥ b)", "relative_intensity": 10, "raman_active": false, "kinetic_energy": "O 51%, P 42%", "motion": "stretches P–O symmetrically"}, {"frequency_cm-1": 730, "symmetry": "Ag", "relative_intensity": null, "raman_active": true, "kinetic_energy": "O 53%, P 41%", "motion": "stretches P–O symmetrically"}, {"frequency_cm-1": 834, "symmetry": "Bg", "relative_intensity": null, "raman_active": true, "kinetic_energy": "F 57%, P 31%", "motion": "stretches P–F"}, {"frequency_cm-1": 841, "symmetry": "Bu (⊥ b)", "relative_intensity": 26, "raman_active": false, "kinetic_energy": "F 55%, P 30%, O 15%", "motion": "stretches P–F"}, {"frequency_cm-1": 870, "symmetry": "Ag", "relative_intensity": null, "raman_active": true, "kinetic_energy": "F 52%, P 45%", "motion": "stretches P–F"}, {"frequency_cm-1": 880, "symmetry": "Au (∥ b)", "relative_intensity": 20, "raman_active": false, "kinetic_energy": "F 51%, P 46%", "motion": "stretches P–F"}, {"frequency_cm-1": 989, "symmetry": "Bu (⊥ b)", "relative_intensity": 45, "raman_active": false, "kinetic_energy": "O 83%", "motion": "stretches P–O antisymmetrically"}, {"frequency_cm-1": 995, "symmetry": "Bg", "relative_intensity": null, "raman_active": true, "kinetic_energy": "O 84%", "motion": "stretches P–O antisymmetrically"}, {"frequency_cm-1": 1081, "symmetry": "Bu (⊥ b)", "relative_intensity": 1, "raman_active": false, "kinetic_energy": "O 71%, P 27%", "motion": "stretches P–O symmetrically"}, {"frequency_cm-1": 1081, "symmetry": "Bg", "relative_intensity": null, "raman_active": true, "kinetic_energy": "O 72%, P 26%", "motion": "stretches P–O symmetrically"}, {"frequency_cm-1": 1113, "symmetry": "Au (∥ b)", "relative_intensity": 35, "raman_active": false, "kinetic_energy": "O 70%, P 30%", "motion": "stretches P–O symmetrically"}, {"frequency_cm-1": 1140, "symmetry": "Ag", "relative_intensity": null, "raman_active": true, "kinetic_energy": "O 67%, P 32%", "motion": "stretches P–O symmetrically"}, {"frequency_cm-1": 1212, "symmetry": "Bu (⊥ b)", "relative_intensity": 100, "raman_active": false, "kinetic_energy": "O 55%, P 45%", "motion": "stretches P–O antisymmetrically"}, {"frequency_cm-1": 1220, "symmetry": "Ag", "relative_intensity": null, "raman_active": true, "kinetic_energy": "O 55%, P 45%", "motion": "stretches P–O antisymmetrically"}, {"frequency_cm-1": 1227, "symmetry": "Au (∥ b)", "relative_intensity": 3, "raman_active": false, "kinetic_energy": "O 55%, P 45%", "motion": "stretches P–O antisymmetrically"}, {"frequency_cm-1": 1229, "symmetry": "Bg", "relative_intensity": null, "raman_active": true, "kinetic_energy": "O 55%, P 45%", "motion": "stretches P–O antisymmetrically"}]}, "structure": {"cell": {"a": 11.863, "b": 7.425, "c": 6.522, "beta": 90.94}, "sites": [["Ag", "8f", 0.1389, 0.1289, 0.3741], ["P", "8f", 0.1043, 0.2924, 0.8688], ["O", "4e", 0, 0.6158, 0.25], ["O", "8f", 0.0628, 0.177, 0.0388], ["O", "8f", 0.1864, 0.2136, 0.7233], ["F", "8f", 0.1559, 0.4684, 0.9595]], "relaxed_in": "r²SCAN+rVV10", "starting_structure": "a guess, made by putting other elements into another crystal's structure, and relaxing or resizing it with learned potentials"}, "ground_state": {"method": "r²SCAN+rVV10", "program": "dft", "energy_above_hull_meV_per_atom": 2, "magnetic_order": "none"}, "notes_on_the_results": {"notes": ["The Born charges, as means over directions and each element's atoms, are 1.38 for Ag, 3.42 for P, −1.53 for O and −0.97 for F. A line's dipole needn't follow from the mean Born charges, since their principal values run from −3.02 to −0.99 for O and from −1.73 to −0.56 for F."]}, "run_times": {"this_property": ["r²SCAN+rVV10 finite-difference Γ-point phonons with their ground state (22 atoms, 50 k-points): 5.5 min on 16 vCPUs (Intel Xeon).", "r²SCAN DFPT permittivity and Born charges with their ground state (22 atoms, 50 k-points, further k-points of its own for the field's response): 1.9 min on 16 vCPUs (Intel Xeon).", "Together these used 2.0 vCPU-hours."]}}